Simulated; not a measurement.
{"formula": "La2Sc3In4", "space_group": "P2_1/c", "property": "Bader charges", "method": {"name": "r²SCAN, with Bader's analysis of the density", "program": "our DFT code", "known_error": "In our tests on over 100 crystals, our DFT code's and VASP's mean charges of an element differed by 0.01 e in the median, and by about 0.3 e at most, in perchlorates, where our DFT code's match a calculation with all the electrons."}, "notes": ["Sites are numbered by element in the order of the structure's list, and are given only where an element's atoms differ by 0.05 e or more.", "A Bader charge is not an oxidation state: in a salt it's usually smaller, and in an alloy it also counts how the atoms share the space.", "Our own script averages the atoms' charges, and gives any maximum of the density on a bond between two like atoms of a non-metal or metalloid to those atoms.", "Electrons between the atoms, as in an electride, count as an atom's unless the density has a maximum there."], "values": {"mean_charges_e": {"La": 1.34, "Sc": 1.42, "In": -1.74}, "charges_of_unlike_sites_e": {"In1": -1.77, "In2": -1.7}, "mean_basin_volumes_Å3": {"La": 25.9, "Sc": 14.5, "In": 38.2}}, "structure": {"cell": {"a": 8.173, "b": 8.086, "c": 7.932, "beta": 108.8}, "sites": [["La", "4e", 0.3084, 0.1731, 0.4331], ["Sc", "2a", 0, 0, 0], ["Sc", "4e", 0.2487, 0.6686, 0.2523], ["In", "4e", 0.0007, 0.1274, 0.632], ["In", "4e", 0.4165, 0.5426, 0.6365]], "relaxed_in": "r²SCAN", "starting_structure": "a guess, made by putting other elements into another crystal's structure, and relaxing or resizing it with learned potentials"}, "ground_state": {"method": "r²SCAN", "program": "our DFT code", "energy_above_hull_meV_per_atom": 7, "magnetic_order": "none"}, "run_times": {"this_property": ["Our DFT code, r²SCAN single point with Bader charges (18 atoms, 180 k-points): 45 s on 16 vCPUs (AMD EPYC)."]}}